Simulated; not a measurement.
{"series": "Diffusion of Ni along grain boundaries of Rh (fcc)", "what_changes": "the boundary", "about": "These values are gathered from the members' own records, and the series may have further members that aren't given here. A pair of members is compared in the methods that have both. The methods disagree on it if two put it in opposite orders, each by more than any stated margin, and it's otherwise too close to tell if one is within that margin. Signs are counted likewise. A percentage is null where the mean size is within the margin. Agreement between methods doesn't show that they're right.", "quantities": [{"quantity": "activation energy in the easiest direction, in eV", "methods_and_checks": ["r²SCAN forms and saddles in the DFT code, from a learned potential's search, with the other methods as single points on those structures, scaled to their own lattices. They're at 0 K, with one defect in a small periodic cell. Each activation energy counts from the lowest state in its own cell, so a boundary that binds the mover can have a higher one than the crystal and still carry more. H, B, C, N and O were made to travel only as interstitials. This sort missed its lab check, of activation energies in metals. Differences between guests in one metal were off by 0.41 eV, or 148% of their measured size. Differences between metals' self-diffusion were off by 0.50 eV, or 54% of their measured size. Most guests' measurements are of the triple product, which includes segregation, and were compared with the route's top over the guest in the perfect crystal. The median of three of our higher-energy boundaries stood for a polycrystal. Each was taken in its easiest direction, though a real polycrystal needs the harder ones too."], "members": [{"member": "Σ3 (111)[1-10] symmetric tilt boundary", "r²SCAN": 3.16, "PBEsol": 3.47, "RPBE": 2.91}, {"member": "Σ11 (113)[1-10] symmetric tilt boundary", "r²SCAN": 2.46, "PBEsol": 2.76, "RPBE": 2.29}, {"member": "Σ3 (112)[1-10] symmetric tilt boundary", "r²SCAN": 2.45, "PBEsol": 2.73, "RPBE": 2.29}, {"member": "Σ9 (221)[1-10] symmetric tilt boundary", "r²SCAN": 1.7, "PBEsol": 1.89, "RPBE": 1.64}, {"member": "Σ5 (001) twist boundary", "note": "For Ni as an interstitial, or on a site beside an interstitial Rh atom, at the boundary: its highest hop along [310] moves 5 atoms at once, by 9.8 Å in all, in a cell only 8.5 Å wide, so its barrier may depend on that width.", "r²SCAN": 1.84, "PBEsol": 1.96, "RPBE": 1.65}, {"member": "Σ9 (114)[1-10] symmetric tilt boundary", "r²SCAN": 2.37, "PBEsol": 2.61, "RPBE": 2.19}, {"member": "Σ7 (321)[-111] symmetric tilt boundary", "r²SCAN": 1.96, "PBEsol": 2.18, "RPBE": 1.8}, {"member": "Σ5 (210)[001] symmetric tilt boundary", "r²SCAN": 1.51, "PBEsol": 1.63, "RPBE": 1.41}, {"member": "Σ5 (310)[001] symmetric tilt boundary", "r²SCAN": 1.35, "PBEsol": 1.46, "RPBE": 1.25}], "agreement": {"margin": 0.05, "all methods": {"on_each_member's_sign": {"agree": 9, "disagree": 0}, "on_each_pair's_order": {"agree": 34, "disagree": 0, "too_close_to_tell": 2}}, "PBEsol against r²SCAN": {"on_each_member's_sign": {"agree": 9, "disagree": 0}, "on_each_pair's_order": {"agree": 35, "disagree": 0, "too_close_to_tell": 1}, "mean_difference": 0.21, "mean_absolute_difference_as_percent_of_the_mean_size": 10.1, "mean_absolute_difference_in_changes_between_members_as_percent_of_their_mean_size": 14.1}, "RPBE against r²SCAN": {"on_each_member's_sign": {"agree": 9, "disagree": 0}, "on_each_pair's_order": {"agree": 34, "disagree": 0, "too_close_to_tell": 2}, "mean_difference": -0.152, "mean_absolute_difference_as_percent_of_the_mean_size": 7.3, "mean_absolute_difference_in_changes_between_members_as_percent_of_their_mean_size": 9.9}}}, {"quantity": "segregation energy of the lowest state, in eV (negative where it's bound)", "methods_and_checks": ["r²SCAN forms and saddles in the DFT code, from a learned potential's search, with the other methods as single points on those structures, scaled to their own lattices. They're at 0 K, with one defect in a small periodic cell. Each activation energy counts from the lowest state in its own cell, so a boundary that binds the mover can have a higher one than the crystal and still carry more. H, B, C, N and O were made to travel only as interstitials. This sort missed its lab check, of activation energies in metals. Differences between guests in one metal were off by 0.41 eV, or 148% of their measured size. Differences between metals' self-diffusion were off by 0.50 eV, or 54% of their measured size. Most guests' measurements are of the triple product, which includes segregation, and were compared with the route's top over the guest in the perfect crystal. The median of three of our higher-energy boundaries stood for a polycrystal. Each was taken in its easiest direction, though a real polycrystal needs the harder ones too."], "members": [{"member": "Σ3 (111)[1-10] symmetric tilt boundary", "r²SCAN": -0.04, "PBEsol": -0.06, "RPBE": -0.05}, {"member": "Σ11 (113)[1-10] symmetric tilt boundary", "r²SCAN": -0.08, "PBEsol": -0.1, "RPBE": -0.08}, {"member": "Σ3 (112)[1-10] symmetric tilt boundary", "r²SCAN": -0.13, "PBEsol": -0.18, "RPBE": -0.13}, {"member": "Σ9 (221)[1-10] symmetric tilt boundary", "r²SCAN": -0.1, "PBEsol": -0.18, "RPBE": -0.13}, {"member": "Σ5 (001) twist boundary", "note": "For Ni as an interstitial, or on a site beside an interstitial Rh atom, at the boundary: its highest hop along [310] moves 5 atoms at once, by 9.8 Å in all, in a cell only 8.5 Å wide, so its barrier may depend on that width.", "r²SCAN": -0.15, "PBEsol": -0.18, "RPBE": -0.15}, {"member": "Σ9 (114)[1-10] symmetric tilt boundary", "r²SCAN": -0.21, "PBEsol": -0.26, "RPBE": -0.2}, {"member": "Σ7 (321)[-111] symmetric tilt boundary", "r²SCAN": -0.23, "PBEsol": -0.33, "RPBE": -0.24}, {"member": "Σ5 (210)[001] symmetric tilt boundary", "r²SCAN": -0.18, "PBEsol": -0.25, "RPBE": -0.19}, {"member": "Σ5 (310)[001] symmetric tilt boundary", "r²SCAN": -0.15, "PBEsol": -0.22, "RPBE": -0.17}], "agreement": {"margin": 0.05, "all methods": {"on_each_member's_sign": {"agree": 8, "disagree": 0, "too_close_to_tell": 1}, "on_each_pair's_order": {"agree": 19, "disagree": 0, "too_close_to_tell": 17}}, "PBEsol against r²SCAN": {"on_each_member's_sign": {"agree": 8, "disagree": 0, "too_close_to_tell": 1}, "on_each_pair's_order": {"agree": 20, "disagree": 0, "too_close_to_tell": 16}, "mean_difference": -0.0544, "mean_absolute_difference_as_percent_of_the_mean_size": 38.6, "mean_absolute_difference_in_changes_between_members_as_percent_of_their_mean_size": 45.1}, "RPBE against r²SCAN": {"on_each_member's_sign": {"agree": 8, "disagree": 0, "too_close_to_tell": 1}, "on_each_pair's_order": {"agree": 19, "disagree": 0, "too_close_to_tell": 17}, "mean_difference": -0.00778, "mean_absolute_difference_as_percent_of_the_mean_size": 7.1, "mean_absolute_difference_in_changes_between_members_as_percent_of_their_mean_size": 18.8}}}, {"quantity": "activation energy in the easiest direction less the perfect crystal's, in eV", "methods_and_checks": ["r²SCAN forms and saddles in the DFT code, from a learned potential's search, with the other methods as single points on those structures, scaled to their own lattices. They're at 0 K, with one defect in a small periodic cell. Each activation energy counts from the lowest state in its own cell, so a boundary that binds the mover can have a higher one than the crystal and still carry more. H, B, C, N and O were made to travel only as interstitials. This sort missed its lab check, of activation energies in metals. Differences between guests in one metal were off by 0.41 eV, or 148% of their measured size. Differences between metals' self-diffusion were off by 0.50 eV, or 54% of their measured size. Most guests' measurements are of the triple product, which includes segregation, and were compared with the route's top over the guest in the perfect crystal. The median of three of our higher-energy boundaries stood for a polycrystal. Each was taken in its easiest direction, though a real polycrystal needs the harder ones too."], "members": [{"member": "Σ3 (111)[1-10] symmetric tilt boundary", "r²SCAN": -0.28, "PBEsol": -0.3, "RPBE": -0.28}, {"member": "Σ11 (113)[1-10] symmetric tilt boundary", "r²SCAN": -0.97, "PBEsol": -1.01, "RPBE": -0.9}, {"member": "Σ3 (112)[1-10] symmetric tilt boundary", "r²SCAN": -0.99, "PBEsol": -1.04, "RPBE": -0.9}, {"member": "Σ9 (221)[1-10] symmetric tilt boundary", "r²SCAN": -1.73, "PBEsol": -1.88, "RPBE": -1.55}, {"member": "Σ5 (001) twist boundary", "note": "For Ni as an interstitial, or on a site beside an interstitial Rh atom, at the boundary: its highest hop along [310] moves 5 atoms at once, by 9.8 Å in all, in a cell only 8.5 Å wide, so its barrier may depend on that width.", "r²SCAN": -1.59, "PBEsol": -1.81, "RPBE": -1.54}, {"member": "Σ9 (114)[1-10] symmetric tilt boundary", "r²SCAN": -1.06, "PBEsol": -1.16, "RPBE": -1.0}, {"member": "Σ7 (321)[-111] symmetric tilt boundary", "r²SCAN": -1.47, "PBEsol": -1.59, "RPBE": -1.39}, {"member": "Σ5 (210)[001] symmetric tilt boundary", "r²SCAN": -1.92, "PBEsol": -2.14, "RPBE": -1.79}, {"member": "Σ5 (310)[001] symmetric tilt boundary", "r²SCAN": -2.08, "PBEsol": -2.31, "RPBE": -1.94}], "agreement": {"margin": 0.05, "all methods": {"on_each_member's_sign": {"agree": 9, "disagree": 0}, "on_each_pair's_order": {"agree": 34, "disagree": 0, "too_close_to_tell": 2}}, "PBEsol against r²SCAN": {"on_each_member's_sign": {"agree": 9, "disagree": 0}, "on_each_pair's_order": {"agree": 35, "disagree": 0, "too_close_to_tell": 1}, "mean_difference": -0.128, "mean_absolute_difference_as_percent_of_the_mean_size": 9.5, "mean_absolute_difference_in_changes_between_members_as_percent_of_their_mean_size": 14.7}, "RPBE against r²SCAN": {"on_each_member's_sign": {"agree": 9, "disagree": 0}, "on_each_pair's_order": {"agree": 34, "disagree": 0, "too_close_to_tell": 2}, "mean_difference": 0.0889, "mean_absolute_difference_as_percent_of_the_mean_size": 6.6, "mean_absolute_difference_in_changes_between_members_as_percent_of_their_mean_size": 9.5}}}, {"quantity": "activation energy of that mover's dilute flux in the easiest direction less the perfect crystal's, in eV (with the segregation energy counted)", "methods_and_checks": ["r²SCAN forms and saddles in the DFT code, from a learned potential's search, with the other methods as single points on those structures, scaled to their own lattices. They're at 0 K, with one defect in a small periodic cell. Each activation energy counts from the lowest state in its own cell, so a boundary that binds the mover can have a higher one than the crystal and still carry more. H, B, C, N and O were made to travel only as interstitials. This sort missed its lab check, of activation energies in metals. Differences between guests in one metal were off by 0.41 eV, or 148% of their measured size. Differences between metals' self-diffusion were off by 0.50 eV, or 54% of their measured size. Most guests' measurements are of the triple product, which includes segregation, and were compared with the route's top over the guest in the perfect crystal. The median of three of our higher-energy boundaries stood for a polycrystal. Each was taken in its easiest direction, though a real polycrystal needs the harder ones too."], "members": [{"member": "Σ3 (111)[1-10] symmetric tilt boundary", "r²SCAN": -0.32, "PBEsol": -0.36, "RPBE": -0.33}, {"member": "Σ11 (113)[1-10] symmetric tilt boundary", "r²SCAN": -1.06, "PBEsol": -1.11, "RPBE": -0.98}, {"member": "Σ3 (112)[1-10] symmetric tilt boundary", "r²SCAN": -1.11, "PBEsol": -1.22, "RPBE": -1.04}, {"member": "Σ9 (221)[1-10] symmetric tilt boundary", "r²SCAN": -1.83, "PBEsol": -2.06, "RPBE": -1.68}, {"member": "Σ5 (001) twist boundary", "note": "For Ni as an interstitial, or on a site beside an interstitial Rh atom, at the boundary: its highest hop along [310] moves 5 atoms at once, by 9.8 Å in all, in a cell only 8.5 Å wide, so its barrier may depend on that width.", "r²SCAN": -1.74, "PBEsol": -1.99, "RPBE": -1.7}, {"member": "Σ9 (114)[1-10] symmetric tilt boundary", "r²SCAN": -1.27, "PBEsol": -1.41, "RPBE": -1.21}, {"member": "Σ7 (321)[-111] symmetric tilt boundary", "r²SCAN": -1.7, "PBEsol": -1.91, "RPBE": -1.63}, {"member": "Σ5 (210)[001] symmetric tilt boundary", "r²SCAN": -2.11, "PBEsol": -2.39, "RPBE": -1.98}, {"member": "Σ5 (310)[001] symmetric tilt boundary", "r²SCAN": -2.23, "PBEsol": -2.53, "RPBE": -2.11}], "agreement": {"margin": 0.05, "all methods": {"on_each_member's_sign": {"agree": 9, "disagree": 0}, "on_each_pair's_order": {"agree": 32, "disagree": 0, "too_close_to_tell": 4}}, "PBEsol against r²SCAN": {"on_each_member's_sign": {"agree": 9, "disagree": 0}, "on_each_pair's_order": {"agree": 34, "disagree": 0, "too_close_to_tell": 2}, "mean_difference": -0.179, "mean_absolute_difference_as_percent_of_the_mean_size": 12.0, "mean_absolute_difference_in_changes_between_members_as_percent_of_their_mean_size": 16.5}, "RPBE against r²SCAN": {"on_each_member's_sign": {"agree": 9, "disagree": 0}, "on_each_pair's_order": {"agree": 32, "disagree": 0, "too_close_to_tell": 4}, "mean_difference": 0.0789, "mean_absolute_difference_as_percent_of_the_mean_size": 5.5, "mean_absolute_difference_in_changes_between_members_as_percent_of_their_mean_size": 8.2}}}]}